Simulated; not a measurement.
{"formula": "LaAgGa2", "space_group": "Pnma", "property": "plasma frequency and Fermi velocity", "method": {"name": "r²SCAN", "program": "The DFT code and BoltzTraP2 26.3.1", "known_error": "In our tests on 28 metals, its plasma frequencies missed the measured ones by 13% in the median and were mostly too high, most of all in the magnets Fe and FeSn, at 1.7 and 2.6 times the measured."}, "notes": ["BoltzTraP2 interpolated the bands from 5103 irreducible k-points. The sums over the Fermi surface are at 300 K, without spin–orbit coupling. The plasma frequency is Drude's, unscreened. All electrons are taken to have one mean free path λ, which isn't calculated. Correlations that make electrons heavier are left out."], "caution": "Some of these results are doubtful; see the notes after them.", "structure": {"cell": {"a": 7.155, "b": 4.526, "c": 10.446}, "sites": [["La", "4c", 0.2105, 0.25, 0.1679], ["Ag", "4c", 0.4648, 0.25, 0.9024], ["Ga", "4c", 0.0856, 0.25, 0.8507], ["Ga", "4c", 0.2956, 0.25, 0.4624]], "relaxed_in": "r²SCAN", "starting_structure": "a guess, made by putting other elements into another crystal's structure, and relaxing or resizing it with learned potentials"}, "values": {"plasma_frequency_eV": 1.24, "rms_fermi_velocity_1e5_m_per_s": 3.67, "resistivity_times_mean_free_path_1e-16_ohm_m2": 123, "lowest_plasma_frequency_eV": 0.99, "highest_plasma_frequency_eV": 1.4, "resistivity_times_mean_free_path_along_best_axis_1e-16_ohm_m2": 98.7, "resistivity_times_mean_free_path_along_worst_axis_1e-16_ohm_m2": 185}, "ground_state": {"method": "r²SCAN", "program": "dft", "energy_above_hull_meV_per_atom": 38, "magnetic_order": "none"}, "notes_on_the_results": {"notes": ["The plasma frequency is 1.40 eV along b, 1.31 along a and 0.99 along c, with a root mean square of 1.24. On their own k-mesh, these sums have 0.093 states per eV and atom at the Fermi level.", "The resistivity times λ is 98.7 × 10⁻¹⁶ Ω m² along b, 113 along a and 185 along c, with a harmonic mean of 123.", "In this method it has few carriers, whose number rests on a slight overlap of the bands, so these figures are only rough."]}, "run_times": {"this_property": ["r²SCAN single point with band energies, 15 runs (16 atoms, 144 k-points): from 17 s (bands at 54 k-points) to 1.8 min (bands at 1,276 k-points) on 16 vCPUs (AMD EPYC), summing to 14 min.", "BoltzTraP2, band interpolation and Boltzmann transport, 5 runs (16 atoms): from 2 s (6 bands, 54 irreducible k-points) to 23 s (7 bands, 1,911 irreducible k-points) on 4 vCPUs (AMD EPYC), summing to 35 s.", "BoltzTraP2, band interpolation and Boltzmann transport (16 atoms, 7 bands, 5,103 irreducible k-points): 84 s on 32 vCPUs (Intel Xeon).", "Together these used 4.5 vCPU-hours."]}}